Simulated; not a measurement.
{"formula": "HgSb2F12", "space_group": "P-1", "property": "orbital make-up of the electronic states", "method": {"name": "r²SCAN+rVV10, with Löwdin's projections of the states", "program": "our DFT code", "known_error": "In our tests on 61 crystals, our DFT code and VASP agreed within 0.05 eV on a centre and 1 point on a share nine times in ten, but another choice of orbitals often changes a share by 10 to 60% of itself, and typically moves a centre by 0.1 eV, or by 0.3 for an early metal's d and 0.7 for a metal's p."}, "notes": ["Our DFT code projects the states on free atoms' orbitals, made orthogonal by Löwdin's method, and our own script averages over energy, so counts and shares are approximate.", "A shell's centre is the mean energy of the middle 80% of its filled states, over all its element's atoms, and its marks are the means around their 10% and 90% points. Its count includes its share of the bonds, so a formally empty shell has one too.", "What a shell has below the lowest energy that is counted, as in the 2s bands of N, O and F, is left out, so its count can be short.", "Energies are from the valence-band top, and states are counted down to −12 eV, or −17 for Hg 5d and Sb 5s. A shell may have gaps between its marks, so its centre is a mean and needn't be a level. Weight in a distant band can pull a mark far out, and the centre too.", "The shares of the highest filled and the lowest empty state are means over any states that are degenerate with them. Those within 0.3 eV can differ, since a flatter band nearby can outweigh that state.", "These states are calculated without spin–orbit coupling, which would split Hg 5d and Sb 5p.", "The remaining notes are on the crystal's structure and ground state.", "The gap of a halide in r²SCAN+rVV10 is typically 25 to 35% too narrow, by our tests."], "caution": "Some of these results are doubtful; see the notes after them.", "structure": {"cell": {"a": 5.044, "b": 5.473, "c": 8.618, "alpha": 103.39, "beta": 91.65, "gamma": 113.85}, "sites": [["Hg", "1a", 0, 0, 0], ["Sb", "2i", 0.2473, 0.4754, 0.726], ["F", "2i", 0.1491, 0.7485, 0.2774], ["F", "2i", 0.1897, 0.7218, 0.627], ["F", "2i", 0.23, 0.711, 0.9305], ["F", "2i", 0.3023, 0.2534, 0.5439], ["F", "2i", 0.3249, 0.2648, 0.8604], ["F", "2i", 0.3373, 0.2963, 0.224]], "relaxed_in": "r²SCAN+rVV10", "starting_structure": "a guess, made by putting other elements into another crystal's structure, and relaxing or resizing it with learned potentials"}, "values": {"filled_shells": {"Hg 5d": {"electrons_per_atom": 9.9, "centre_eV": -2.99, "lower_mark_eV": -4.6, "upper_mark_eV": -0.5}, "Sb 5s": {"electrons_per_atom": 0.6, "centre_eV": -7.06, "lower_mark_eV": -7.2, "upper_mark_eV": -5.6}, "Sb 5p": {"electrons_per_atom": 0.8, "centre_eV": -3.62, "lower_mark_eV": -4.7, "upper_mark_eV": -1.8}, "F 2p": {"electrons_per_atom": 5.6, "centre_eV": -1.71, "lower_mark_eV": -4.4, "upper_mark_eV": -0.4}}, "shares_within_0.3_eV_of_the_valence_band_top_percent": {"F 2p": 74, "Hg 5d": 25, "the rest": 1}, "shares_within_0.3_eV_of_the_conduction_band_bottom_percent": {"F 2p": 20, "Sb 5s": 15, "Sb 5p": 2, "the rest": 63}, "shares_of_the_highest_filled_state_percent": {"F 2p": 78, "Hg 5d": 21, "the rest": 1}, "shares_of_the_lowest_empty_state_percent": {"F 2p": 18, "Sb 5s": 17, "Sb 5p": 1, "the rest": 63}}, "ground_state": {"method": "r²SCAN+rVV10", "program": "our DFT code", "energy_above_hull_meV_per_atom": 0, "magnetic_order": "none"}, "notes_on_the_results": {"notes": ["The rest of the states lies in shells that aren't named, such as most elements' outer s, or in no orbital, as between the atoms. At the conduction-band bottom it is so large that the named shells are a poor description. Most metals' empty p shells aren't projected on, so their neighbours' counts and shares take in part of that weight."]}, "run_times": {"this_property": ["Our DFT code, r²SCAN+rVV10 single point with density of states (15 atoms, 90 k-points, 1,008-point k-mesh for the density of states): 50 s on 16 vCPUs (Intel Xeon)."]}}